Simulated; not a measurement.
{"formula": "Gd2Pd2O7", "space_group": "Fd-3m", "property": "effective masses", "method": {"name": "r²SCAN without spin–orbit coupling or phonons, as the bare bands' conductivity masses, averaged over each edge's carriers at 300 K", "program": "The DFT code and BoltzTraP2 26.3.1", "known_error": "We have no test on magnets, whose masses depend strongly on the functional."}, "notes": ["The distance to the next band is the least at one k-point, among the states within 0.1 eV of the edge.", "Spin–orbit coupling on its heavy atoms can change the masses markedly.", "The moments are held in their order, which a real crystal may have lost at 300 K. Another order, even of nearly the same energy, can halve or double a heavy mass.", "The remaining notes are on the crystal's structure and ground state.", "The gap in r²SCAN is typically 20 to 30% too narrow, by our tests.", "r²SCAN can choose the wrong magnetic order, or give one to a crystal that really has none."], "caution": "Some of these results are doubtful; see the notes after them.", "values": {"electron_mass_mₑ": 1.1, "electron_density_of_states_mass_mₑ": 1.8, "effective_density_of_conduction_states_at_300_K_per_cm3": 5.9e+19, "conduction_bottom_at": "Γ", "distance_to_the_next_conduction_band_of_its_spin_eV": 0.0, "hole_mass_mₑ": 1.8, "hole_density_of_states_mass_mₑ": 2.9, "effective_density_of_valence_states_at_300_K_per_cm3": 1.2e+20, "valence_top_at": "X", "distance_to_the_next_valence_band_of_its_spin_eV": 0.0}, "structure": {"origin_choice": 2, "cell": {"a": 10.233}, "sites": [["Gd", "16c", 0, 0, 0], ["Pd", "16d", 0.5, 0.5, 0.5], ["O", "8a", 0.125, 0.125, 0.125], ["O", "48f", 0.4139, 0.125, 0.125]], "relaxed_in": "r²SCAN", "starting_structure": "a guess, made by putting other elements into another crystal's structure, and relaxing or resizing it with learned potentials"}, "ground_state": {"method": "r²SCAN", "program": "dft", "energy_above_hull_meV_per_atom": 0, "magnetic_order": "antiferromagnetic"}, "notes_on_the_results": {"notes": ["Two bands of one spin meet at the conduction bottom, to within 5 meV.", "The gap of these bands, 1.12 eV, is well under HSE06's, 2.43, so their edges may be other states than the real ones, or have other shapes."]}, "run_times": {"this_property": ["r²SCAN single point with band energies, 5 runs (22 atoms, 5×5×5 k-mesh, spin-polarised): from 42 s (bands at 46 k-points) to 76 s (bands at 274 k-points) on 16 vCPUs (Intel Xeon), summing to 4.7 min.", "BoltzTraP2, band interpolation and Boltzmann transport (22 atoms, 14 bands, 536 irreducible k-points): 6 s on 4 vCPUs (AMD EPYC).", "Together these used 75 vCPU-minutes."]}}